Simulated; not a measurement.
{"formula": "La4Ni4Bi3Sb5", "space_group": "P-4m2", "property": "plasma frequency and Fermi velocity", "method": {"name": "r²SCAN+rVV10", "program": "The DFT code and BoltzTraP2 26.3.1", "known_error": "In our tests on 28 metals, its plasma frequencies missed the measured ones by 13% in the median and were mostly too high, most of all in the magnets Fe and FeSn, at 1.7 and 2.6 times the measured."}, "notes": ["BoltzTraP2 interpolated the bands from 6300 irreducible k-points. The sums over the Fermi surface are at 300 K, without spin–orbit coupling. The plasma frequency is Drude's, unscreened. All electrons are taken to have one mean free path λ, which isn't calculated. Correlations that make electrons heavier are left out."], "structure": {"cell": {"a": 4.457, "c": 20.1}, "sites": [["La", "2g", 0, 0.5, 0.135], ["La", "2g", 0, 0.5, 0.632], ["Ni", "2e", 0, 0, 0.2508], ["Ni", "2f", 0.5, 0.5, 0.251], ["Bi", "1a", 0, 0, 0], ["Bi", "1b", 0.5, 0.5, 0], ["Bi", "1c", 0.5, 0.5, 0.5], ["Sb", "1d", 0, 0, 0.5], ["Sb", "2g", 0, 0.5, 0.3128], ["Sb", "2g", 0, 0.5, 0.8109]], "relaxed_in": "r²SCAN+rVV10", "starting_structure": "a guess, made by putting other elements into another crystal's structure, and relaxing or resizing it with learned potentials"}, "values": {"plasma_frequency_eV": 3.66, "rms_fermi_velocity_1e5_m_per_s": 4.57, "resistivity_times_mean_free_path_1e-16_ohm_m2": 18.9, "lowest_plasma_frequency_eV": 1.84, "highest_plasma_frequency_eV": 4.29, "resistivity_times_mean_free_path_along_best_axis_1e-16_ohm_m2": 14.2, "resistivity_times_mean_free_path_along_worst_axis_1e-16_ohm_m2": 58.0}, "ground_state": {"method": "r²SCAN+rVV10", "program": "dft", "energy_above_hull_meV_per_atom": 11, "magnetic_order": "none"}, "notes_on_the_results": {"notes": ["The plasma frequency is 4.29 eV in the ab plane and 1.84 along c, with a root mean square of 3.66. On their own k-mesh, these sums have 0.61 states per eV and atom at the Fermi level.", "The resistivity times λ is 14.2 × 10⁻¹⁶ Ω m² in the ab plane and 58.0 along c, with a harmonic mean of 18.9."]}, "run_times": {"this_property": ["r²SCAN+rVV10 single point with band energies, 21 runs (16 atoms, 128 k-points): from 18 s (bands at 40 k-points) to 4.7 min (bands at 900 k-points) on 16 vCPUs, summing to 42 min.", "BoltzTraP2, band interpolation and Boltzmann transport, 6 runs (16 atoms, 12 bands): from 6 s (40 irreducible k-points) to 68 s (2,310 irreducible k-points) on 4 vCPUs (AMD EPYC), summing to 1.9 min.", "BoltzTraP2, band interpolation and Boltzmann transport (16 atoms, 12 bands, 6,300 irreducible k-points): 3.1 min on 32 vCPUs (Intel Xeon).", "Together these used 13 vCPU-hours."]}}